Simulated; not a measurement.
{"formula": "TaVGe", "space_group": "Pnma", "property": "orbital make-up of the electronic states", "method": {"name": "r²SCAN, with Löwdin's projections of the states", "program": "our DFT code", "known_error": "In our tests on 61 crystals, our DFT code and VASP agreed within 0.05 eV on a centre and 1 point on a share nine times in ten, but another choice of orbitals often changes a share by 10 to 60% of itself, and typically moves a centre by 0.1 eV, or by 0.3 for an early metal's d and 0.7 for a metal's p."}, "notes": ["Our DFT code projects the states on free atoms' orbitals, made orthogonal by Löwdin's method, and our own script averages over energy, so counts and shares are approximate.", "A shell's centre is the mean energy of the middle 80% of its filled states, over all its element's atoms, and its marks are the means around their 10% and 90% points. Its count includes its share of the bonds, so a formally empty shell has one too.", "Energies are from the Fermi level, and states are counted down to −17 eV. A shell may have gaps between its marks, so its centre is a mean and needn't be a level. Weight in a distant band can pull a mark far out, and the centre too.", "Densities of states are of both spins, and are converged to about 5%, except beside narrow peaks and in dips. Those at the Fermi level are averaged over about 0.1 eV, so beside a steep edge they take in its tail.", "The rest of the states lies in shells that aren't named, such as most elements' outer s, or in no orbital, as between the atoms. Most metals' empty p shells aren't projected on, so their neighbours' counts and shares take in part of that weight.", "These states are calculated without spin–orbit coupling, which would split Ta 5d."], "values": {"filled_shells": {"Ta 5d": {"electrons_per_atom": 4.1, "centre_eV": -2.75, "lower_mark_eV": -6.5, "upper_mark_eV": -0.9}, "V 3d": {"electrons_per_atom": 4.0, "centre_eV": -1.91, "lower_mark_eV": -4.5, "upper_mark_eV": -0.7}, "Ge 4s": {"electrons_per_atom": 1.3, "centre_eV": -10.13, "lower_mark_eV": -11.2, "upper_mark_eV": -7.2}, "Ge 4p": {"electrons_per_atom": 3.1, "centre_eV": -4.1, "lower_mark_eV": -6.1, "upper_mark_eV": -2.2}}, "states_at_the_fermi_level_per_eV_per_atom": 0.38, "mean_states_per_eV_per_atom_in_ranges_from_the_fermi_level": {"−1.5 to 0 eV": 0.62, "−0.3 to 0 eV": 0.38, "0 to 0.3 eV": 0.43, "0 to 1.5 eV": 0.77}, "shares_at_the_fermi_level_percent": {"V 3d": 50, "Ta 5d": 40, "Ge 4p": 5, "the rest": 4}, "states_at_the_fermi_level_per_eV_per_atom_of_its_element": {"Ta 5d": 0.45, "V 3d": 0.57, "Ge 4s": 0.005, "Ge 4p": 0.054}}, "structure": {"cell": {"a": 6.595, "b": 3.44, "c": 8.003}, "sites": [["Ta", "4c", 0.0507, 0.25, 0.1666], ["V", "4c", 0.1296, 0.25, 0.5604], ["Ge", "4c", 0.2508, 0.25, 0.8615]], "relaxed_in": "r²SCAN", "starting_structure": "a guess, made by putting other elements into another crystal's structure, and relaxing or resizing it with learned potentials"}, "ground_state": {"method": "r²SCAN", "program": "our DFT code", "energy_above_hull_meV_per_atom": 0, "magnetic_order": "none"}, "notes_on_the_results": {"notes": ["Within 1.5 eV of the Fermi level the density of states, per eV and atom and averaged over about 0.1 eV, is highest (1.31) at the upper end of that range. Within 1.5 eV of the Fermi level it is lowest (0.29) at −0.45 eV."]}, "run_times": {"this_property": ["Our DFT code, r²SCAN single point with density of states (12 atoms, 300 k-points, 1,520-point k-mesh for the density of states): 32 s on 16 vCPUs (AMD EPYC)."]}}